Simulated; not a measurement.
{"formula": "Sr7Y6SeF30", "space_group": "R-3", "property": "orbital make-up of the electronic states", "method": {"name": "r²SCAN, with Löwdin's projections of the states", "program": "our DFT code", "known_error": "In our tests on 61 crystals, our DFT code and VASP agreed within 0.05 eV on a centre and 1 point on a share nine times in ten, but another choice of orbitals often changes a share by 10 to 60% of itself, and typically moves a centre by 0.1 eV, or by 0.3 for an early metal's d and 0.7 for a metal's p."}, "notes": ["Our DFT code projects the states on free atoms' orbitals, made orthogonal by Löwdin's method, and our own script averages over energy, so counts and shares are approximate.", "A shell's centre is the mean energy of the middle 80% of its filled states, over all its element's atoms, and its marks are the means around their 10% and 90% points. Its count includes its share of the bonds, so a formally empty shell has one too.", "What a shell has below the lowest energy that is counted, as in the 2s bands of N, O and F, is left out, so its count can be short.", "Energies are from the valence-band top, and states are counted down to −12 eV. A shell may have gaps between its marks, so its centre is a mean and needn't be a level. Weight in a distant band can pull a mark far out, and the centre too.", "The shares of the highest filled and the lowest empty state are means over any states that are degenerate with them. Those within 0.3 eV can differ, since a flatter band nearby can outweigh that state.", "The rest of the states lies in shells that aren't named, such as most elements' outer s, or in no orbital, as between the atoms. Most metals' empty p shells aren't projected on, so their neighbours' counts and shares take in part of that weight.", "The empty d shell of Sr is projected on for the shares, and not for the counts.", "The d shells of Sr and Y are wide enough to take in part of the neighbours' states, so their weight in the filled states can be too high.", "These states are calculated without spin–orbit coupling, which would split Se 4p.", "The remaining notes are on the crystal's structure and ground state.", "The gap of a halide in r²SCAN is typically 25 to 35% too narrow, by our tests."], "structure": {"cell": {"a": 14.469, "c": 9.849}, "sites": [["Sr", "3a", 0, 0, 0], ["Sr", "18f", 0.0108, 0.4353, 0.6722], ["Y", "18f", 0.0521, 0.8668, 0.3246], ["Se", "3b", 0, 0, 0.5], ["F", "18f", 0.0235, 0.4424, 0.9245], ["F", "18f", 0.0282, 0.4257, 0.422], ["F", "18f", 0.0394, 0.8996, 0.7528], ["F", "18f", 0.0511, 0.8651, 0.087], ["F", "18f", 0.0579, 0.2319, 0.5038]], "relaxed_in": "r²SCAN", "starting_structure": "a guess, made by putting other elements into another crystal's structure, and relaxing or resizing it with learned potentials"}, "values": {"filled_shells": {"Y 4d": {"electrons_per_atom": 1.0, "centre_eV": -4.79, "lower_mark_eV": -6.1, "upper_mark_eV": -1.6}, "Se 4p": {"electrons_per_atom": 4.8, "centre_eV": -0.13, "lower_mark_eV": -2.4, "upper_mark_eV": 0.0}, "F 2p": {"electrons_per_atom": 5.7, "centre_eV": -4.17, "lower_mark_eV": -5.4, "upper_mark_eV": -3.3}}, "shares_within_0.3_eV_of_the_valence_band_top_percent": {"Se 4p": 70, "F 2p": 14, "Y 4d": 11, "Sr 4d": 1, "the rest": 4}, "shares_within_0.3_eV_of_the_conduction_band_bottom_percent": {"Y 4d": 82, "F 2p": 5, "Sr 4d": 1, "the rest": 12}, "shares_of_the_highest_filled_state_percent": {"Se 4p": 71, "F 2p": 14, "Y 4d": 10, "Sr 4d": 1, "the rest": 4}, "shares_of_the_lowest_empty_state_percent": {"Y 4d": 84, "F 2p": 4, "the rest": 12}}, "ground_state": {"method": "r²SCAN", "program": "our DFT code", "energy_above_hull_meV_per_atom": 0, "magnetic_order": "none"}, "notes_on_the_results": {"notes": ["The remaining notes are on the crystal's structure and ground state.", "The crystal's relaxation began in space group R3 with 44 atoms in the primitive cell, and ended within 0.03 Å of the higher symmetry of space group R-3."]}, "run_times": {"this_property": ["Our DFT code, r²SCAN single point with density of states, 2 runs (44 atoms, 4×4×4 k-mesh, 7×7×7 k-mesh for the density of states): 3.0 to 3.1 min each on 16 vCPUs (AMD EPYC).", "Of these, the runs added for the analysis of the shells (methods run: r²SCAN) used 50 vCPU-minutes.", "Of these, the runs added for the analysis of the band edges (methods run: r²SCAN) used 48 vCPU-minutes.", "A calculation may also rest on runs that weren't added for it."]}}